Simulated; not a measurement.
{"series": "The size of Sc on a site of Al in crystals with a gap, at the charge +1", "what_changes": "the host", "about": "These values are gathered from the members' own records, and the series may have further members that aren't given here. A pair of members is compared in the methods that have both. The methods disagree on it if two put it in opposite orders, each by more than any stated margin, and it's otherwise too close to tell if one is within that margin. Signs are counted likewise. A percentage is null where the mean size is within the margin. Agreement between methods doesn't show that they're right.", "quantities": [{"quantity": "the relaxation volume with the Fermi level tied to the conduction band's edge, in Å³", "methods_and_checks": ["Plane-wave PAW DFT, from supercells' stresses, with each method on its own lattice. Against measurements, and as a share of their mean size, HSE06 missed the volumes of 12 dopants in Si, Ge, GaAs and diamond by 20% on average, the pressure shifts of 16 levels in Si, Ge, GaAs and InP by 19%, and the traceless dipoles of 6 defects in Si and diamond by 26%, with every clear sign right. Most of those levels' shifts are largely the band's own. No other host was checked, and so no oxide or nitride."], "members": [{"member": "rhombohedral LaAlO3", "HSE06": 11.9, "DD-r²SCAN": 12.2, "HSEsol": 11.1}, {"member": "α-Al2O3", "HSE06": 17.7, "DD-r²SCAN": 17.8, "HSEsol": 17.1}], "agreement": {"margin": 0.7, "all methods": {"on_each_member's_sign": {"agree": 2, "disagree": 0}, "on_each_pair's_order": {"agree": 1, "disagree": 0}}, "DD-r²SCAN against HSE06": {"on_each_member's_sign": {"agree": 2, "disagree": 0}, "on_each_pair's_order": {"agree": 1, "disagree": 0}, "mean_difference": 0.2, "mean_absolute_difference_as_percent_of_the_mean_size": 1.4, "mean_absolute_difference_in_changes_between_members_as_percent_of_their_mean_size": 3.4}, "HSEsol against HSE06": {"on_each_member's_sign": {"agree": 2, "disagree": 0}, "on_each_pair's_order": {"agree": 1, "disagree": 0}, "mean_difference": -0.7, "mean_absolute_difference_as_percent_of_the_mean_size": 4.7, "mean_absolute_difference_in_changes_between_members_as_percent_of_their_mean_size": 3.4}}}]}